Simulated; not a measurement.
{"material": "Fm-3m YB₁₂(100) on Fm-3m KF(100)", "family": "metals on semiconductors and insulators", "design": {"substrate": "KF", "film": "YB12", "fit": 1}, "method": "One abrupt interface between two stoichiometric slabs in vacuum, at 0 K, with the film strained to the substrate. Indices are on the axes of each space group's standard setting. Each crystal was relaxed beforehand in r²SCAN+rVV10 in VASP. The learned potential PET-MAD ranked its faces and endings, and with D3 chose the arrangement, and but for magnetic metals and some other magnets set the film's thinning and inner displacements and each slab's far face, which DFT holds as they are. r²SCAN+rVV10 in our DFT code (PAW, 480 eV, dipole correction) relaxed up to 6 Å on each side of the interface, and the same atoms of each slab alone, for up to three pairs of endings. The values are those of the pair with the highest work of separation less the cost of its two cuts, which is the potential's less what the bare slabs gain in DFT. Band edges are those of the unstrained bulk crystals in HSE06, plus any spin–orbit shift from r²SCAN in VASP, lined up by the atoms' potentials in each slab's middle, and followed to the interface along any field there.", "check_against_measurements": {"summary": "The barriers were compared with published measurements on 249 pairs, whatever face was measured and with a pair's two barriers related by its measured gap, and were 0.45 eV off for electrons and 0.53 for holes (root mean square), with the largest misses on wide gaps. Their differences between two substrates under one metal beat predicting none, though for electrons only narrowly without the gaps of over 5 eV, but those between two metals on one substrate didn't: they were 0.44 eV off against 0.38, though 70% of those measured at 0.2 eV or more had the right sign. The works were compared with those of 62 pairs, mostly from liquid drops on ceramics or glass and then raised by 28% (the median by which the solid metals' calculated surface energies exceed their liquids' measured surface tensions), and were 0.76 J/m² too high on average, most of all on nitrides, SiC and diamond, and their differences were worse than predicting none (1.04 against 0.54 J/m²). The dipole is unchecked. Where two metals' barriers were calculated to differ by 0.65 eV or more, the measured difference was typically a third of that, so a ranking of metals is the calculation's, and may not hold in real contacts. The 25 electron barriers that were calculated at 0.6 eV or less, with 1.5 eV or more for holes, were 0.5 eV too low on average. About a fifth of the library was added after this comparison: most of its magnets, ordered alloys and semimetals, every crystal of over 24 atoms, and those with Pr, Nd or a noble gas. Eleven electron barriers with those metals, seven of them Cr's, were then 0.77 eV off, or 0.43 without Cr on BN, which was 2.2 eV too low. Three more were stopped unfinished.", "properties": {"electron barrier": {"bar": "missed, with an error in a change of substrate of 0.63 eV, against a bar of 0.40 and 1.31 for predicting no change", "least_change_taken_as_resolved": "0.65 eV"}, "hole barrier": {"bar": "missed, with an error in a change of substrate of 0.80 eV, against a bar of 0.40 and 1.71 for predicting no change", "least_change_taken_as_resolved": "0.8 eV"}}, "failed": {"a barrier's change between two metals on one substrate": "an error of 0.44 eV, against a bar of 0.40 and 0.38 for predicting no change", "work of separation": "an error in a change of 1.04 J/m², against a bar of 0.45 and 0.54 for predicting no change"}}, "known_limit": "Against measurements of liquid metals on crystals with a gap, this method's works of separation did worse than predicting no change. They are those of ideal, clean faces, and can be many times the measured ones, above all on diamond, SiC and nitrides. Our DFT code often warns that a k-mesh, which is shifted off Γ, lacks the crystal's symmetry. For 107 bulk crystals with that warning, the HSE06 gaps were within 0.1 eV of VASP's. Its effect on the slabs is untested.", "warnings": ["Nothing tests how far the two crystals would react in time, or whether this interface could be grown. Other faces, endings or oxygen contents can give very different values."], "substrate": {"formula": "KF", "space_group": "Fm-3m", "lattice_lengths_A": [5.277, 5.277, 5.277], "face": "(100)", "cells_in_the_ending": 1, "outer_planes_before_relaxing": "KF, KF at 2.6 Å", "on_the_relaxed_bare_face": "each element's outermost atom lies at a depth of 0.0 Å for K and 0.0 Å for F", "hse06_gap_eV": 8.4, "r2scan_rvv10_gap_without_spin_orbit_coupling_eV": 6.93, "spin_orbit_coupling_included": false, "bare_ionisation_energy_eV": 7.68, "bare_electron_affinity_eV": -0.72}, "film": {"formula": "YB12", "space_group": "Fm-3m", "lattice_lengths_A": [7.488, 7.488, 7.488], "face": "(100)", "cells_in_the_ending": 1, "outer_planes_before_relaxing": "YB₄, B₄ at 1.3 Å, B₄ at 2.5 Å", "on_the_relaxed_bare_face": "each element's outermost atom lies at a depth of 0.0 Å for B and 0.1 Å for Y", "note": "The lattice lengths are the unstrained crystal's, and the bare levels the strained film's.", "bare_work_function_eV": 3.66}, "fit": "1 cell of YB₁₂(100) on 2 of KF(100), with [01-1] along [001], in 27.8 Å² and 67 atoms; the film is strained by −0.3% and −0.3% in the plane and +0.2% along its normal", "values": {"electron_barrier_eV": 1.84, "hole_barrier_eV": 6.56, "work_of_separation_J_per_m2": 0.75, "shortest_distance_across_A": 2.3, "interface_dipole_eV": 2.54}, "standard_errors": {"work_of_separation_J_per_m2": 0.11, "electron_barrier_eV": 0.07, "hole_barrier_eV": 0.07, "interface_dipole_eV": 0.68, "shortest_distance_across_A": 0.37}, "definitions": {"electron_barrier_eV": "The substrate's conduction edge less the Fermi level.", "hole_barrier_eV": "The Fermi level less the substrate's valence edge.", "work_of_separation_J_per_m2": "The energy to part the interface into two relaxed slabs, with the film still strained.", "shortest_distance_across_A": "The shortest distance between an atom of the substrate and one of the film.", "interface_dipole_eV": "How far joining raises the film's levels against the substrate's, from where a common vacuum level puts them.", "standard_errors": "Rough allowances for tied endings, a field in a slab, charge in r²SCAN's bands or a semimetal's gap on the k-mesh. They aren't statistical, and leave out the method's own error."}, "search": ["the learned potential PET-MAD, with D3's dispersion, relaxed 32 placings of 2 pairs of endings, and has a work of separation of 0.79 J/m² for this one", "KF ends, before relaxing and in one cell of its face, in KF, KF at 2.6 Å", "YB₁₂ ends, before relaxing and in one cell of its face, in YB₄, B₄ at 1.3 Å, B₄ at 2.5 Å"], "other_endings": ["in the same DFT with YB₁₂ ending in B₄, B₄ at 1.2 Å, YB₄ at 2.5 Å, which ranks 0.23 J/m² behind: electron barrier 1.98 eV, hole barrier 6.42 eV, dipole +3.90 eV and work of separation 0.53 J/m², with a bare work function of 5.15 eV for YB₁₂ and B–F nearest across (its joined cell's furthest atom, of F, moved 0.86 Å)", "another pair of endings ties with the first, in this ranking or in the potential's alone, so its values could have come first"], "bonding": "shortest distance across 2.30 Å (Y–F, the film's atom first); contacts within 1.17 times their covalent radii and 0.7 Å of both atoms' shortest: Y–F 3.6 per nm² at 2.30 Å, B–K 14.4 per nm² at 3.14–3.28 Å", "structure": {"cell_A": [[3.731, 3.731, 0.0], [-3.731, 3.731, 0.0], [0.0, 0.0, 43.2]], "symbols": "K F K F K F K F K F K F K F K F K F K F K F K F K F K F B B B B B B B B Y B B B B B B B B B B B B Y B B B B B B B B B B B B Y B B B B", "substrate_atoms": 28, "positions_from_the_learned_potential_A": [[0.0, 7.46, 7.22], [-1.87, 5.6, 7.25], [-1.86, 5.6, 9.87], [0.0, 0.01, 9.86], [0.0, 0.0, 12.51], [1.87, 1.87, 12.51], [1.87, 1.87, 15.15], [0.0, 0.0, 15.15], [0.0, 0.0, 17.79], [1.87, 1.87, 17.79], [1.86, 1.86, 20.39], [3.72, 3.73, 20.53], [3.69, 3.75, 23.18], [-1.88, 5.55, 22.9], [0.0, 3.73, 7.22], [1.87, 5.6, 7.25], [-1.86, 1.87, 9.87], [0.0, 3.74, 9.86], [0.0, 3.73, 12.51], [1.87, 5.6, 12.51], [-1.87, 1.87, 15.15], [0.0, 3.73, 15.15], [0.0, 3.73, 17.79], [-1.87, 1.87, 17.79], [-1.86, 1.89, 20.37], [0.01, 3.75, 20.53], [0.03, 3.76, 23.18], [-1.87, 1.97, 23.9], [-0.45, 1.84, 35.98], [0.45, 5.57, 35.98], [1.86, 4.73, 35.94], [-1.87, 2.68, 35.93], [0.93, 1.84, 35.11], [-0.93, 5.57, 35.11], [1.86, 3.3, 34.91], [-1.87, 4.11, 34.92], [1.86, 5.57, 33.49], [0.6, 3.08, 33.68], [-0.61, 4.32, 33.68], [-3.13, 4.33, 33.68], [-0.6, 6.82, 33.68], [-0.58, 5.57, 32.41], [0.58, 1.84, 32.41], [-1.87, 4.34, 32.38], [1.86, 3.07, 32.39], [0.6, 5.57, 31.17], [-0.61, 1.84, 31.17], [-1.87, 3.1, 31.17], [1.86, 4.32, 31.18], [-1.87, 5.56, 29.92], [-3.09, 3.1, 29.9], [-0.55, 0.6, 29.93], [0.55, 4.33, 29.93], [-0.64, 3.1, 29.9], [-0.64, 1.81, 28.63], [0.63, 5.54, 28.63], [1.86, 4.26, 28.79], [-1.87, 3.08, 28.6], [0.56, 1.85, 27.36], [-0.56, 5.58, 27.36], [1.86, 3.03, 27.61], [-1.87, 4.19, 27.27], [-1.86, 1.86, 26.14], [0.95, 3.14, 26.16], [-0.35, 4.2, 26.43], [0.34, 0.46, 26.43], [2.78, 3.14, 26.16]], "relaxed_positions_A": [[0.0, 7.46, 7.22], [-1.87, 5.6, 7.25], [-1.86, 5.6, 9.87], [0.0, 0.01, 9.86], [0.0, 0.0, 12.51], [1.87, 1.87, 12.51], [1.87, 1.87, 15.15], [0.0, 0.0, 15.15], [0.0, 0.0, 17.79], [1.87, 1.87, 17.79], [1.86, 1.86, 20.37], [3.72, 3.74, 20.46], [3.7, 3.74, 23.22], [-1.87, 5.55, 22.81], [0.0, 3.73, 7.22], [1.87, 5.6, 7.25], [-1.86, 1.87, 9.87], [0.0, 3.74, 9.86], [0.0, 3.73, 12.51], [1.87, 5.6, 12.51], [-1.87, 1.87, 15.15], [0.0, 3.73, 15.15], [0.0, 3.73, 17.79], [-1.87, 1.87, 17.79], [-1.87, 1.88, 20.45], [0.01, 3.74, 20.46], [0.03, 3.74, 23.22], [-1.87, 1.94, 23.87], [-0.45, 1.84, 36.0], [0.45, 5.58, 36.0], [1.86, 4.74, 35.96], [-1.86, 2.69, 35.95], [0.93, 1.85, 35.13], [-0.93, 5.58, 35.12], [1.86, 3.31, 34.93], [-1.87, 4.12, 34.94], [1.86, 5.58, 33.51], [0.6, 3.09, 33.7], [-0.61, 4.33, 33.7], [-3.13, 4.33, 33.7], [-0.6, 6.83, 33.7], [-0.58, 5.58, 32.43], [0.58, 1.85, 32.43], [-1.87, 4.35, 32.4], [1.86, 3.08, 32.41], [0.6, 5.58, 31.19], [-0.6, 1.85, 31.19], [-1.87, 3.11, 31.19], [1.86, 4.32, 31.2], [-1.87, 5.58, 29.96], [-3.11, 3.11, 29.91], [-0.57, 0.6, 29.94], [0.57, 4.33, 29.94], [-0.63, 3.11, 29.91], [-0.65, 1.83, 28.64], [0.65, 5.56, 28.64], [1.86, 4.25, 28.76], [-1.87, 3.11, 28.63], [0.54, 1.85, 27.36], [-0.54, 5.58, 27.36], [1.86, 3.02, 27.6], [-1.87, 4.2, 27.29], [-1.87, 1.85, 26.18], [0.94, 3.12, 26.16], [-0.38, 4.18, 26.44], [0.37, 0.45, 26.44], [2.79, 3.12, 26.16]], "largest_force_eV_per_A": 0.045}, "run_times": ["structure search with the learned potential PET-MAD and D3 (67 atoms): 172 s on 16 vCPUs (AMD EPYC).", "r²SCAN+rVV10 potentials and edges of a bulk crystal in our DFT code (2 atoms): 5 s on 16 vCPUs (AMD EPYC).", "HSE06 band edges of a bulk crystal in our DFT code (2 atoms): 5 s on 16 vCPUs (AMD EPYC).", "r²SCAN+rVV10 relaxation of a slab in our DFT code, 2 runs (67 atoms): 313 to 514 s each on 16 vCPUs (Intel Xeon).", "r²SCAN+rVV10 single point of a slab in our DFT code, 5 runs (28 to 67 atoms): 26 to 98 s each on 16 vCPUs (Intel Xeon).", "r²SCAN+rVV10 relaxation of a slab in our DFT code, 3 runs (28 to 39 atoms): 37 to 106 s each on 16 vCPUs (Intel Xeon)."]}